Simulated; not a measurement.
{"subject": "A substitution in water: the Al–F bond of [OH2]->[Al:1](<-[OH2])(<-[OH2])([F])([F])[F:2], attacked in water by F⁻, with 3 further water molecules", "context": "The etchant is met in ammonium fluoride and buffered HF. Clusters and etchants are crossed systematically, so this needn't be a workable etch, and one step's rate isn't a film's etch rate.", "cluster_smiles": "[OH2]->[Al:1](<-[OH2])(<-[OH2])([F])([F])[F:2]", "etchant_smiles": "[F-:3]", "numbered_atoms": "1 is the centre, 2 leaves it, and 3 or an atom like it attacks. Protons on N, O, S and halogens are free to move, so the names are of the starting forms.", "total_charge": -1, "method": {"search": "A learned potential (OrbMol-v2), with a correction for the solvent that we fitted to DFT, searched at random for the complexes, intermediates and saddles, with protons passing directly or by way of the other molecules. It kept only paths on which the named etchant breaks the named bond, though a water may bind the centre too, and which leave the cluster's other bonds whole. So an attack by another of the molecules, on another bond or on a capping group may be faster. Most of that search ran on a quicker network that we taught to copy the potential, which then refined the lowest. A second search tried more of the waters on each metal, and other ways of sharing them and their protons, at the minima and saddles of the likelier paths, and a third did so again at those that then seemed to decide the barrier. DFT converged those that seemed clearly lower, and ωB97M-V chose among them. B3LYP-D4 binds each of a metal's ligands about 10 kJ/mol more weakly than ωB97M-V. That, and its liking for H₃O⁺, were then allowed for in choosing those forms, the paths and the side wells. All structures are closed shells, so no path by way of radicals, or of the solid's own electrons and holes, was searched.", "structures_and_vibrations": "B3LYP-D4 in PySCF, in a C-PCM continuum of water with SMD's radii (but at least 2 Å for metals), then converged the lowest candidates, followed each saddle downhill to both its ends by relaxations in short steps, and gave the vibrations, by differences of its forces. Its basis is def2-SVP on H to F, and def2-TZVP on heavier atoms without the main groups' f functions, with diffuse functions on N, chalcogens and halogens. Every structure, vibration and energy here is from DFT or beyond. ", "energies": "Final energies are single points by PySCF, in the def2-TZVPD basis with density fitting, in SMD's continuum of water at 25 °C, with SMD18's radii for Br and I and at least 2 Å for each metal. Elements past Kr have def2's scalar-relativistic core potentials, and there is no other relativity, no spin–orbit coupling and no counterpoise correction. The second continuum is C-PCM, with 1.2 times the van der Waals radii (1.32 Å for H, and at least 2.4 Å for metals) and no surface tensions. The values in a vacuum are on the same structures. There most ions with two or more negative charges don't bind their last electrons, which only the basis holds in. CCSD(T) is a composite estimate of its basis limit in a vacuum, with ωB97M-V's solvation energy added: Hartree–Fock in quadruple zeta, MP2's correlation extrapolated from triple and quadruple zeta (both by PySCF), and Psi4's DLPNO-CCSD(T) less its local MP2 in triple zeta, with its normal cut-offs, but for a tight one on pairs and looser ones on triples. The bases are jun-cc-pV(n+d)Z for H, B to F and Al to Cl, cc-pwCVnZ for the d block, and aug-cc-pwCVnZ less its highest diffuse shell for the heavier p block, with core potentials from Cu on. The d block's outer cores and the heavier p block's d shells are correlated, and other cores are frozen. On 14 small reactions of ours, the local approximation was 0.014 eV (0.6% of their mean size) from canonical CCSD(T) on average, and at most 0.04 eV (3%), and bound every complex a little too weakly.", "charges_and_bond_orders": "Charges, Wiberg's bond orders (both in intrinsic atomic orbitals) and frontier levels are ωB97M-V's in SMD. Atoms are numbered by their lines in that point's own structure, and angles are in degrees.", "free_energies": "A free energy adds to each method's energy the zero-point and thermal terms of a rigid rotor and harmonic oscillator, with Grimme's free-rotor entropy for soft modes, at 1 mol/L. Each state is the lowest arrangement that was found for it, with no symmetry number or entropy of conformers, so values are for one bond. Changes of conformer and of hydrogen bonds, the moves of protons away from an intermediate's centre or within the reactants' and products' complexes, and a metal's uptake of water are all taken to be fast.", "barriers_and_rates": "The barrier is the largest rise in free energy along the path, from the separate reactants, their complex, or any intermediate that is reached before that rise's top. B3LYP-D4, with estimated thermal terms, judges which minima off the path are so reached. But where such a minimum seemed deep enough to raise the barrier, and its way in lay within about 30 kJ/mol of that top, ωB97M-V at 25 °C settles it for all methods. Every method's barrier is along the path that is lowest by ωB97M-V, which needn't be its own lowest. Rates are Eyring's, with no tunnelling or recrossing. The continuum is that of pure water at 25 °C at every temperature, which is a rough stand-in for a hot or concentrated bath, and its own entropy is counted in the energy. Bringing molecules together costs a gas's entropy here, so a barrier from the separate reactants probably grows too fast with temperature, by roughly 15 kJ/mol in 100 K, and these rates give no reliable activation energy."}, "known_errors": "These calculations missed their check against measurements, in every method. On 31 measured rates of molecules in water, ωB97M-V's barriers are 13 kJ/mol (17%) off on average, which is over a hundredfold in rate. It orders 49 of 53 clearly different pairs of molecules' rates rightly, but its differences are about as far off as the measured ones are large. Against 19 etch rates of Si, Ge and their compounds, each taken as one site's barrier, it's 27 kJ/mol (30%) off, and orders only 16 of 21 clear pairs rightly, so it doesn't predict selectivities. Its 22 activation energies are 30 kJ/mol (51%) too low on average. No molecule tested an oxidation, fluoride's attack on Si, or any bond of Si or Ge but Si–O, and nothing tested HfO₂, ZrO₂, a low-k film or any III–V compound but AlN. For metals, ωB97M-V's barriers are 15 kJ/mol (29%) too low on average for eight exchanges on dissolved Al and Ga. Against nine etch rates of metals' oxides they are 44 (54%) too low, and order only 8 of 14 clear pairs rightly. In our own tests, three new searches in place of the one, with an earlier and less thorough way of following them up, moved 102 barriers by 4 kJ/mol (6%) on average, 13 of them by over 10, and by at most 26. Converging and vibrating the structures again in a triple-zeta basis on every atom moved 21 smaller cases' barriers by 1.2 kJ/mol (1.4%) on average, and by at most 4. The forces leave out the grid's response. Adding it, on a finer grid, moved 34 structures' free energies by 0.3 kJ/mol on average (0.4% of a typical barrier), and by at most 3.", "separate_reactants": {"about": "The zero of every level is the cluster alone at 1 mol/L, and the etchant together with its waters at 1 mol/L, each in the continuum. Its metal has taken up no more water there, so the other levels include any that it then binds.", "cluster": {"centre": "Al2", "centre's_charge": 1.55, "centre's_neighbours": [{"atoms": "Al2–F7", "group": "F, which leaves", "length_ang": 1.755, "bond_order": 0.47, "charge": -0.71, "hydrogen_bonds_accepted": 0}, {"atoms": "Al2–O1", "group": "OH₂", "length_ang": 1.998, "bond_order": 0.31, "charge": -0.69, "hydrogen_bonds_accepted": 0, "angle_from_the_leaving_atom": 90}, {"atoms": "Al2–O3", "group": "OH₂", "length_ang": 2.038, "bond_order": 0.29, "charge": -0.7, "hydrogen_bonds_accepted": 0, "angle_from_the_leaving_atom": 84}, {"atoms": "Al2–O4", "group": "OH₂", "length_ang": 1.994, "bond_order": 0.31, "charge": -0.69, "hydrogen_bonds_accepted": 0, "angle_from_the_leaving_atom": 90}, {"atoms": "Al2–F5", "group": "F", "length_ang": 1.755, "bond_order": 0.47, "charge": -0.71, "hydrogen_bonds_accepted": 0, "angle_from_the_leaving_atom": 168}, {"atoms": "Al2–F6", "group": "F", "length_ang": 1.762, "bond_order": 0.49, "charge": -0.7, "hydrogen_bonds_accepted": 0, "angle_from_the_leaving_atom": 96}], "highest_filled_eV": -11.857, "lowest_empty_eV": 0.502}, "etchant_with_its_waters": {"molecules": "F⁻ + 3 H₂O", "highest_filled_eV": -11.043, "imaginary_modes_counted_as_real_per_cm": ["44i"]}}, "mechanism": "binding first: the metal takes a new group, beside its waters or in place of one, and the bond breaks afterwards", "lowest_path_found": [{"point": "the reactants' complex", "molecules": "AlH₆O₃F₃ + F⁻ + 3 H₂O", "free_energy_at_25_C_kJ_per_mol": {"ωB97M-V": -4.8, "PBE0-D3(BJ)": -11.8, "r²SCAN-D4": -19.2, "LC-ωPBE-D3(BJ)": -0.6, "CCSD(T)": 1.2, "ωB97M-V in C-PCM": -20.1}, "energy_without_thermal_terms_by_ωB97M-V_kJ_per_mol": -85.5, "centre": "Al2", "centre's_charge": 1.51, "centre's_neighbours": [{"atoms": "Al2–F7", "group": "F, which leaves", "length_ang": 1.79, "bond_order": 0.43, "charge": -0.67, "hydrogen_bonds_accepted": 1}, {"atoms": "Al2–O1", "group": "OH₂", "length_ang": 1.979, "bond_order": 0.33, "charge": -0.72, "hydrogen_bonds_accepted": 0, "angle_from_the_leaving_atom": 87}, {"atoms": "Al2–O3", "group": "OH₂", "length_ang": 1.985, "bond_order": 0.33, "charge": -0.72, "hydrogen_bonds_accepted": 0, "angle_from_the_leaving_atom": 91}, {"atoms": "Al2–O4", "group": "OH₂", "length_ang": 1.974, "bond_order": 0.33, "charge": -0.74, "hydrogen_bonds_accepted": 0, "angle_from_the_leaving_atom": 88}, {"atoms": "Al2–F5", "group": "F", "length_ang": 1.772, "bond_order": 0.48, "charge": -0.7, "hydrogen_bonds_accepted": 0, "angle_from_the_leaving_atom": 94}, {"atoms": "Al2–F6", "group": "F", "length_ang": 1.778, "bond_order": 0.46, "charge": -0.71, "hydrogen_bonds_accepted": 0, "angle_from_the_leaving_atom": 172}]}, {"point": "saddle 1", "what": "Between the two ends of its descents, Al2–F8 forms.", "unstable_mode_per_cm": "98i", "that_mode_mostly_changes": ["Al2–F8"], "free_energy_at_25_C_kJ_per_mol": {"ωB97M-V": 24.0, "PBE0-D3(BJ)": 15.2, "r²SCAN-D4": 9.3, "LC-ωPBE-D3(BJ)": 28.8, "CCSD(T)": 26.4, "ωB97M-V in C-PCM": 9.9}, "energy_without_thermal_terms_by_ωB97M-V_kJ_per_mol": -53.1, "centre": "Al2", "centre's_charge": 1.55, "centre's_neighbours": [{"atoms": "Al2–F7", "group": "F, which leaves", "length_ang": 1.734, "bond_order": 0.51, "charge": -0.69, "hydrogen_bonds_accepted": 0}, {"atoms": "Al2–O3", "group": "OH₂", "length_ang": 1.927, "bond_order": 0.37, "charge": -0.74, "hydrogen_bonds_accepted": 0, "angle_from_the_leaving_atom": 98}, {"atoms": "Al2–O4", "group": "OH₂", "length_ang": 1.972, "bond_order": 0.34, "charge": -0.72, "hydrogen_bonds_accepted": 0, "angle_from_the_leaving_atom": 96}, {"atoms": "Al2–F5", "group": "F", "length_ang": 1.743, "bond_order": 0.49, "charge": -0.7, "hydrogen_bonds_accepted": 0, "angle_from_the_leaving_atom": 102}, {"atoms": "Al2–F6", "group": "F", "length_ang": 1.737, "bond_order": 0.49, "charge": -0.69, "hydrogen_bonds_accepted": 0, "angle_from_the_leaving_atom": 102}, {"atoms": "Al2–F8", "group": "F", "length_ang": 2.762, "bond_order": 0.11, "charge": -0.65, "hydrogen_bonds_accepted": 3, "angle_from_the_leaving_atom": 178}]}, {"point": "intermediate 1", "what": "an intermediate with the bond whole, and a new group other than water on the metal", "molecules": "AlH₂OF₄⁻ + 5 H₂O", "free_energy_at_25_C_kJ_per_mol": {"ωB97M-V": -22.4, "PBE0-D3(BJ)": -33.9, "r²SCAN-D4": -33.2, "LC-ωPBE-D3(BJ)": -14.1, "CCSD(T)": -26.0, "ωB97M-V in C-PCM": -38.4}, "energy_without_thermal_terms_by_ωB97M-V_kJ_per_mol": -99.6, "centre": "Al2", "centre's_charge": 1.59, "centre's_neighbours": [{"atoms": "Al2–F7", "group": "F, which leaves", "length_ang": 1.742, "bond_order": 0.48, "charge": -0.65, "hydrogen_bonds_accepted": 1}, {"atoms": "Al2–O1", "group": "OH₂", "length_ang": 2.005, "bond_order": 0.32, "charge": -0.73, "hydrogen_bonds_accepted": 0, "angle_from_the_leaving_atom": 85}, {"atoms": "Al2–F5", "group": "F", "length_ang": 1.784, "bond_order": 0.45, "charge": -0.66, "hydrogen_bonds_accepted": 1, "angle_from_the_leaving_atom": 92}, {"atoms": "Al2–F6", "group": "F", "length_ang": 1.724, "bond_order": 0.52, "charge": -0.68, "hydrogen_bonds_accepted": 0, "angle_from_the_leaving_atom": 120}, {"atoms": "Al2–F8", "group": "F", "length_ang": 1.748, "bond_order": 0.48, "charge": -0.64, "hydrogen_bonds_accepted": 1, "angle_from_the_leaving_atom": 122}]}, {"point": "saddle 2", "what": "Between the two ends of its descents, Al2–F7 breaks.", "unstable_mode_per_cm": "104i", "that_mode_mostly_changes": ["Al2–F7"], "free_energy_at_25_C_kJ_per_mol": {"ωB97M-V": 23.3, "PBE0-D3(BJ)": 14.5, "r²SCAN-D4": 8.5, "LC-ωPBE-D3(BJ)": 28.3, "CCSD(T)": 25.1, "ωB97M-V in C-PCM": 8.1}, "energy_without_thermal_terms_by_ωB97M-V_kJ_per_mol": -53.3, "centre": "Al2", "centre's_charge": 1.55, "centre's_neighbours": [{"atoms": "Al2–F7", "group": "F, which leaves", "length_ang": 2.756, "bond_order": 0.11, "charge": -0.65, "hydrogen_bonds_accepted": 3}, {"atoms": "Al2–O1", "group": "OH₂", "length_ang": 1.926, "bond_order": 0.37, "charge": -0.74, "hydrogen_bonds_accepted": 0, "angle_from_the_leaving_atom": 79}, {"atoms": "Al2–O3", "group": "OH₂", "length_ang": 1.971, "bond_order": 0.34, "charge": -0.72, "hydrogen_bonds_accepted": 0, "angle_from_the_leaving_atom": 85}, {"atoms": "Al2–F5", "group": "F", "length_ang": 1.734, "bond_order": 0.51, "charge": -0.69, "hydrogen_bonds_accepted": 0, "angle_from_the_leaving_atom": 178}, {"atoms": "Al2–F6", "group": "F", "length_ang": 1.739, "bond_order": 0.48, "charge": -0.7, "hydrogen_bonds_accepted": 0, "angle_from_the_leaving_atom": 77}, {"atoms": "Al2–F8", "group": "F", "length_ang": 1.742, "bond_order": 0.49, "charge": -0.69, "hydrogen_bonds_accepted": 0, "angle_from_the_leaving_atom": 79}]}, {"point": "the products' complex", "molecules": "AlH₆O₃F₃ + F⁻ + 3 H₂O", "free_energy_at_25_C_kJ_per_mol": {"ωB97M-V": -3.6, "PBE0-D3(BJ)": -10.9, "r²SCAN-D4": -17.7, "LC-ωPBE-D3(BJ)": 0.3, "CCSD(T)": 1.8, "ωB97M-V in C-PCM": -16.8}, "energy_without_thermal_terms_by_ωB97M-V_kJ_per_mol": -83.9, "centre": "Al2", "centre's_charge": 1.51, "centre's_neighbours": [{"atoms": "Al2–F7", "group": "F, which leaves", "length_ang": 3.974, "bond_order": 0, "charge": -0.69, "hydrogen_bonds_accepted": 3}, {"atoms": "Al2–O1", "group": "OH₂", "length_ang": 2.012, "bond_order": 0.31, "charge": -0.73, "hydrogen_bonds_accepted": 0}, {"atoms": "Al2–O3", "group": "OH₂", "length_ang": 1.988, "bond_order": 0.32, "charge": -0.73, "hydrogen_bonds_accepted": 0}, {"atoms": "Al2–O4", "group": "OH₂", "length_ang": 1.954, "bond_order": 0.34, "charge": -0.74, "hydrogen_bonds_accepted": 0}, {"atoms": "Al2–F5", "group": "F", "length_ang": 1.772, "bond_order": 0.47, "charge": -0.7, "hydrogen_bonds_accepted": 0}, {"atoms": "Al2–F6", "group": "F", "length_ang": 1.77, "bond_order": 0.47, "charge": -0.7, "hydrogen_bonds_accepted": 0}, {"atoms": "Al2–F8", "group": "F", "length_ang": 1.8, "bond_order": 0.44, "charge": -0.66, "hydrogen_bonds_accepted": 1}]}], "barrier": {"at_25_C_kJ_per_mol": {"ωB97M-V": 45.7, "PBE0-D3(BJ)": 48.4, "r²SCAN-D4": 41.7, "LC-ωPBE-D3(BJ)": 42.3, "CCSD(T)": 51.1, "ωB97M-V in C-PCM": 46.5}, "range_over_the_methods_kJ_per_mol": 9.4, "that_range_as_percent_of_ωB97M-V's_barrier": 21, "by_ωB97M-V_it_runs": "from intermediate 1 to saddle 2", "its_parts_by_ωB97M-V_kJ_per_mol": {"energy_in_a_vacuum": 110.7, "the_continuum": -64.4, "zero_point_energy": -3.2, "thermal_enthalpy": -2.3, "minus_T_times_entropy": 4.9}, "the_same_rise_by_the_structures'_B3LYP-D4_kJ_per_mol": 47.5}, "rates": [{"celsius": 25, "barrier_by_ωB97M-V_kJ_per_mol": 45.7, "log10_of_the_rate_per_second_with_1_mol_per_L_of_etchant": {"ωB97M-V": 4.8, "PBE0-D3(BJ)": 4.3, "r²SCAN-D4": 5.5, "LC-ωPBE-D3(BJ)": 5.4, "CCSD(T)": 3.8, "ωB97M-V in C-PCM": 4.7}}, {"celsius": 80, "barrier_by_ωB97M-V_kJ_per_mol": 46.5, "log10_of_the_rate_per_second_with_1_mol_per_L_of_etchant": {"ωB97M-V": 6.0, "PBE0-D3(BJ)": 5.6, "r²SCAN-D4": 6.6, "LC-ωPBE-D3(BJ)": 6.5, "CCSD(T)": 5.2, "ωB97M-V in C-PCM": 5.9}}], "starts_in_the_search": 10490, "series": ["[OH2]->[Al:1](<-[OH2])(<-[OH2])([F])([F])[F:2] with each etchant"], "structures_ang": {"the separate cluster": ["O -0.589 0.543 -1.786", "Al -0.108 -0.346 -0.063", "O 0.599 1.457 0.570", "O 0.438 -1.055 1.719", "F 1.531 -0.573 -0.646", "F -0.714 -1.911 -0.601", "F -1.618 0.211 0.636", "H -1.534 0.568 -2.011", "H -0.129 0.224 -2.580", "H -0.050 2.174 0.655", "H 1.355 1.822 0.082", "H -0.280 -1.348 2.305", "H 1.099 -1.767 1.722"], "the reactants' complex": ["O -0.488 2.195 -1.122", "Al 1.003 0.953 -0.732", "O 2.418 -0.357 -0.261", "O 0.296 0.598 1.076", "F 1.774 1.204 -2.308", "F 1.884 2.289 0.043", "F -0.057 -0.357 -1.334", "F -2.008 -0.253 1.556", "O 1.532 -2.456 1.100", "O -2.842 1.371 -0.268", "O -1.035 -2.303 0.192", "H -0.355 3.087 -0.766", "H -1.404 1.898 -0.821", "H 2.921 -0.668 -1.030", "H 2.124 -1.178 0.240", "H 0.497 1.308 1.703", "H -0.644 0.261 1.284", "H 0.576 -2.497 0.828", "H 1.913 -3.306 0.832", "H -2.597 0.703 0.438", "H -3.312 0.868 -0.950", "H -0.702 -1.687 -0.501", "H -1.494 -1.672 0.800"], "saddle 1": ["O -1.663 2.280 -1.130", "Al 1.558 0.094 -0.788", "O 0.785 1.766 -0.220", "O 2.033 -1.806 -1.017", "F 2.495 0.089 0.682", "F 0.167 -0.241 -1.773", "F 2.691 0.719 -1.943", "F -0.281 -0.812 1.062", "O 0.108 -3.160 0.131", "O 0.193 1.372 2.377", "O -2.558 0.101 0.214", "H -2.085 1.511 -0.662", "H -2.049 3.071 -0.723", "H -0.101 2.006 -0.622", "H 0.640 1.802 0.764", "H 2.853 -2.055 -0.561", "H 1.324 -2.435 -0.668", "H -0.624 -3.402 -0.456", "H -0.154 -2.286 0.547", "H -0.654 1.767 2.633", "H -0.036 0.478 1.999", "H -2.951 -0.569 -0.365", "H -1.690 -0.290 0.519"], "intermediate 1": ["O -0.217 -1.008 2.372", "Al -0.434 0.902 1.801", "O 0.247 -2.581 0.293", "O 0.203 0.209 -2.517", "F -0.666 2.568 1.206", "F -0.590 1.309 3.469", "F -1.806 0.316 0.902", "F 1.189 0.829 1.157", "O -1.704 -1.352 -1.247", "O -0.467 2.708 -1.466", "O 2.136 -0.787 -0.726", "H -0.033 -1.653 1.618", "H -0.488 -2.282 -0.298", "H 1.034 -2.131 -0.086", "H 0.473 -1.166 3.036", "H -0.015 1.095 -2.143", "H 0.964 -0.109 -1.986", "H -1.879 -0.758 -0.487", "H -1.070 -0.829 -1.794", "H -0.567 2.680 -0.485", "H -1.338 2.975 -1.797", "H 1.925 -0.154 -0.002", "H 3.101 -0.781 -0.820"], "saddle 2": ["O -0.221 0.939 -1.667", "Al -1.124 1.348 -0.016", "O -1.648 1.471 1.880", "O 0.461 0.646 3.201", "F -2.320 2.441 -0.636", "F 0.191 2.409 0.395", "F 0.825 -0.378 0.889", "F -1.975 -0.170 -0.086", "O -0.655 -1.488 -2.673", "O 0.246 -2.574 -0.355", "O 2.352 0.593 -0.957", "H 0.770 0.922 -1.565", "H -0.448 0.060 -2.092", "H -2.402 0.903 2.106", "H -0.905 1.208 2.511", "H 0.699 0.164 2.354", "H 0.289 -0.044 3.859", "H -0.294 -1.975 -1.885", "H -0.040 -1.678 -3.397", "H 1.068 -3.084 -0.409", "H 0.480 -1.747 0.156", "H 1.880 0.176 -0.182", "H 2.770 -0.143 -1.430"], "the products' complex": ["O 0.277 -1.470 1.915", "Al 0.657 -1.506 -0.061", "O 1.347 0.342 0.184", "O -1.108 -0.693 -0.264", "F 2.283 -2.083 0.340", "F -0.117 -3.095 -0.170", "F -1.803 1.552 0.563", "F 0.950 -1.366 -1.831", "O 0.119 2.307 -1.052", "O -0.146 0.608 -3.228", "O -0.755 0.803 2.808", "H 1.071 -1.664 2.438", "H -0.108 -0.621 2.291", "H 2.306 0.392 0.058", "H 0.943 1.122 -0.312", "H -1.834 -1.313 -0.098", "H -0.685 2.152 -0.492", "H -0.050 1.821 -1.893", "H -1.405 0.223 0.082", "H 0.445 0.809 -3.968", "H 0.279 -0.149 -2.753", "H -1.202 1.161 1.989", "H -1.465 0.670 3.454"]}, "run_times": ["search by a learned potential (OrbMol-v2) plus a model of solvation, 6 runs (10 to 23 atoms): 85 to 1,288 s each on 16 vCPUs (AMD EPYC, Intel Xeon).", "convergence of saddles, with the descents to their ends, by B3LYP-D4 in C-PCM water, in PySCF, 4 runs (23 atoms): 420 to 1,281 s each on 8 vCPUs (AMD EPYC).", "relaxation of the lowest candidates by B3LYP-D4 in C-PCM water, in PySCF, 3 runs (23 atoms): 262 to 334 s each on 8 vCPUs (AMD EPYC).", "vibrations by B3LYP-D4 in C-PCM water, in PySCF, 5 runs (23 atoms): 408 to 591 s each on 16 vCPUs (AMD EPYC).", "def2-TZVPD single points in PySCF, in four functionals in SMD water, and in ωB97M-V also in C-PCM and a vacuum, 10 runs (2 to 23 atoms): 11 to 824 s each on 4 vCPUs (AMD EPYC, Intel Xeon).", "relaxation of the lowest candidates by B3LYP-D4 in C-PCM water, in PySCF, 3 runs (2 to 13 atoms): 12 to 193 s each on 4 vCPUs (AMD EPYC, Intel Xeon).", "vibrations by B3LYP-D4 in C-PCM water, in PySCF, 3 runs (2 to 13 atoms): 7 to 337 s each on 4 vCPUs (AMD EPYC, Intel Xeon).", "search by a learned potential (OrbMol-v2) plus a model of solvation (2 atoms): 11 s on 4 vCPUs (AMD EPYC)."]}